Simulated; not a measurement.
{"series": "Ordered monolayers: R–PO(OH)₂ → RPO₃* + H₂; bare Ag(111); 4.63 molecules per nm²", "what_changes": "the tail", "about": "These values are gathered from the members' own records, and the series may have further members that aren't given here. A pair of members is compared in the methods that have both. The methods disagree on it if two put it in opposite orders, each by more than any stated margin, and it's otherwise too close to tell if one is within that margin. Signs are counted likewise. A percentage is null where the mean size is within the margin. Agreement between methods doesn't show that they're right.", "quantities": [{"quantity": "the energy of the equation, per molecule, in eV", "methods_and_checks": ["Plane-wave PAW DFT in VASP 6.6.1, at 0 K with no vibrations. rev-vdW-DF2 relaxed the structures, and r²SCAN+rVV10, optB88-vdW and BEEF-vdW are single points on those. These calculations missed our marks against measured monolayers, as their changes of work function are off by 69 to 87%, mostly too negative, and their energies are unchecked. A second, harder search of 55 random layers found a packing over 0.1 eV lower for 3 of them, by up to 0.3 eV (16%). It moved their changes of work function, which depend strongly on the packing, by about 0.14 eV (12%) on average, and by up to 1.6 eV."], "members": [{"member": "R = butyl", "note": "This layer is overcrowded: in rev-vdW-DF2 that of 3.47 per nm², at -0.16 eV a molecule, is lower even per area.", "rev-vdW-DF2": 0.19, "r²SCAN+rVV10": -0.19, "optB88-vdW": -0.14, "BEEF-vdW": 0.61}, {"member": "R = phenyl", "note": "This layer is overcrowded: in rev-vdW-DF2 that of 3.47 per nm², at -0.21 eV a molecule, is lower even per area.", "rev-vdW-DF2": 0.05, "r²SCAN+rVV10": -0.34, "optB88-vdW": -0.28, "BEEF-vdW": 0.5}, {"member": "R = octyl", "note": "This layer is overcrowded: in rev-vdW-DF2 that of 3.47 per nm², at -0.46 eV a molecule, is lower even per area.", "rev-vdW-DF2": -0.15, "r²SCAN+rVV10": -0.55, "optB88-vdW": -0.63, "BEEF-vdW": 0.36}, {"member": "R = dodecyl", "note": "This layer is overcrowded: in rev-vdW-DF2 that of 3.47 per nm², at -0.79 eV a molecule, is lower even per area.", "rev-vdW-DF2": -0.49, "r²SCAN+rVV10": -0.89, "optB88-vdW": -1.11, "BEEF-vdW": 0.11}, {"member": "R = octadecyl", "rev-vdW-DF2": -1.0, "r²SCAN+rVV10": -1.42, "optB88-vdW": -1.84, "BEEF-vdW": -0.26}], "agreement": {"margin": 0.1, "all methods": {"on_each_member's_sign": {"agree": 1, "disagree": 4}, "on_each_pair's_order": {"agree": 10, "disagree": 0}}, "r²SCAN+rVV10 against rev-vdW-DF2": {"on_each_member's_sign": {"agree": 3, "disagree": 1, "too_close_to_tell": 1}, "on_each_pair's_order": {"agree": 10, "disagree": 0}, "mean_difference": -0.398, "mean_absolute_difference_as_percent_of_the_mean_size": 105.9, "mean_absolute_difference_in_changes_between_members_as_percent_of_their_mean_size": 3.1}, "optB88-vdW against rev-vdW-DF2": {"on_each_member's_sign": {"agree": 3, "disagree": 1, "too_close_to_tell": 1}, "on_each_pair's_order": {"agree": 10, "disagree": 0}, "mean_difference": -0.52, "mean_absolute_difference_as_percent_of_the_mean_size": 138.3, "mean_absolute_difference_in_changes_between_members_as_percent_of_their_mean_size": 44.9}, "BEEF-vdW against rev-vdW-DF2": {"on_each_member's_sign": {"agree": 2, "disagree": 2, "too_close_to_tell": 1}, "on_each_pair's_order": {"agree": 10, "disagree": 0}, "mean_difference": 0.544, "mean_absolute_difference_as_percent_of_the_mean_size": 144.7, "mean_absolute_difference_in_changes_between_members_as_percent_of_their_mean_size": 27.1}}}, {"quantity": "the change of work function, in eV", "methods_and_checks": ["Plane-wave PAW DFT in VASP 6.6.1, at 0 K with no vibrations. rev-vdW-DF2 relaxed the structures, and r²SCAN+rVV10, optB88-vdW and BEEF-vdW are single points on those. These calculations missed our marks against measured monolayers, as their changes of work function are off by 69 to 87%, mostly too negative, and their energies are unchecked. A second, harder search of 55 random layers found a packing over 0.1 eV lower for 3 of them, by up to 0.3 eV (16%). It moved their changes of work function, which depend strongly on the packing, by about 0.14 eV (12%) on average, and by up to 1.6 eV."], "members": [{"member": "R = butyl", "note": "This layer is overcrowded: in rev-vdW-DF2 that of 3.47 per nm², at -0.16 eV a molecule, is lower even per area.", "rev-vdW-DF2": 0.42, "r²SCAN+rVV10": 0.68, "optB88-vdW": 0.48, "BEEF-vdW": 0.74}, {"member": "R = phenyl", "note": "This layer is overcrowded: in rev-vdW-DF2 that of 3.47 per nm², at -0.21 eV a molecule, is lower even per area.", "rev-vdW-DF2": 0.2, "r²SCAN+rVV10": 0.45, "optB88-vdW": 0.26, "BEEF-vdW": 0.51}, {"member": "R = octyl", "note": "This layer is overcrowded: in rev-vdW-DF2 that of 3.47 per nm², at -0.46 eV a molecule, is lower even per area.", "rev-vdW-DF2": 0.45, "r²SCAN+rVV10": 0.7, "optB88-vdW": 0.48, "BEEF-vdW": 0.77}, {"member": "R = dodecyl", "note": "This layer is overcrowded: in rev-vdW-DF2 that of 3.47 per nm², at -0.79 eV a molecule, is lower even per area.", "rev-vdW-DF2": 0.45, "r²SCAN+rVV10": 0.7, "optB88-vdW": 0.48, "BEEF-vdW": 0.77}, {"member": "R = octadecyl", "rev-vdW-DF2": 0.43, "r²SCAN+rVV10": 0.69, "optB88-vdW": 0.5, "BEEF-vdW": 0.75}], "agreement": {"margin": 0.3, "all methods": {"on_each_member's_sign": {"agree": 4, "disagree": 0, "too_close_to_tell": 1}, "on_each_pair's_order": {"agree": 0, "disagree": 0, "too_close_to_tell": 10}}, "r²SCAN+rVV10 against rev-vdW-DF2": {"on_each_member's_sign": {"agree": 4, "disagree": 0, "too_close_to_tell": 1}, "on_each_pair's_order": {"agree": 0, "disagree": 0, "too_close_to_tell": 10}, "mean_difference": 0.254, "mean_absolute_difference_as_percent_of_the_mean_size": 65.1, "mean_absolute_difference_in_changes_between_members_as_percent_of_their_mean_size": null}, "optB88-vdW against rev-vdW-DF2": {"on_each_member's_sign": {"agree": 4, "disagree": 0, "too_close_to_tell": 1}, "on_each_pair's_order": {"agree": 0, "disagree": 0, "too_close_to_tell": 10}, "mean_difference": 0.05, "mean_absolute_difference_as_percent_of_the_mean_size": 12.8, "mean_absolute_difference_in_changes_between_members_as_percent_of_their_mean_size": null}, "BEEF-vdW against rev-vdW-DF2": {"on_each_member's_sign": {"agree": 4, "disagree": 0, "too_close_to_tell": 1}, "on_each_pair's_order": {"agree": 0, "disagree": 0, "too_close_to_tell": 10}, "mean_difference": 0.318, "mean_absolute_difference_as_percent_of_the_mean_size": 81.5, "mean_absolute_difference_in_changes_between_members_as_percent_of_their_mean_size": null}}}]}